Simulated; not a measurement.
{"formula": "LiPTeO5", "space_group": "P-1", "property": "Bader charges", "method": {"name": "r²SCAN, with Bader's analysis of the density", "program": "our DFT code", "known_error": "In our tests on over 100 crystals, our DFT code's and VASP's mean charges of an element differed by 0.01 e in the median, and by about 0.3 e at most, in perchlorates, where our DFT code's match a calculation with all the electrons."}, "notes": ["Sites are numbered by element in the order of the structure's list, and are given only where an element's atoms differ by 0.05 e or more.", "A Bader charge is not an oxidation state: in a salt it's usually smaller, and in an alloy it also counts how the atoms share the space.", "Our own script averages the atoms' charges, and gives any maximum of the density on a bond between two like atoms of a non-metal or metalloid to those atoms.", "The values leave out spin–orbit coupling.", "The remaining notes are on the crystal's structure and ground state.", "The gap in r²SCAN is typically 20 to 30% too narrow, by our tests."], "caution": "The crystal's structure or ground state is in some doubt; see the notes after the results.", "structure": {"cell": {"a": 5.225, "b": 6.551, "c": 7.081, "alpha": 101.68, "beta": 108.05, "gamma": 111.32}, "sites": [["Li", "2i", 0.1404, 0.3969, 0.1142], ["P", "2i", 0.2035, 0.3683, 0.6993], ["Te", "2i", 0.4243, 0.9432, 0.7565], ["O", "2i", 0.0094, 0.6322, 0.198], ["O", "2i", 0.0376, 0.2393, 0.4551], ["O", "2i", 0.2266, 0.8944, 0.9436], ["O", "2i", 0.4048, 0.2578, 0.7955], ["O", "2i", 0.4458, 0.6184, 0.7436]], "relaxed_in": "r²SCAN", "starting_structure": "a guess, made by putting other elements into another crystal's structure, and relaxing or resizing it with learned potentials"}, "values": {"mean_charges_e": {"Li": 0.92, "P": 3.88, "Te": 2.52, "O": -1.46}, "charges_of_unlike_sites_e": {"O1": -1.6, "O2": -1.49, "O3": -1.22, "O4": -1.5, "O5": -1.51}, "mean_basin_volumes_Å3": {"Li": 3.3, "P": 2.8, "Te": 17.2, "O": 15.4}}, "ground_state": {"method": "r²SCAN", "program": "our DFT code", "energy_above_hull_meV_per_atom": 0, "magnetic_order": "none"}, "notes_on_the_results": {"notes": ["The remaining notes are on the crystal's structure and ground state.", "Learned potentials relaxed some other structures of this formula and put them higher, and DFT didn't calculate them, so one may still be lower."]}, "run_times": {"this_property": ["Our DFT code, r²SCAN single point with Bader charges (16 atoms, 210 k-points): 17 s on 16 vCPUs (Intel Xeon)."]}}